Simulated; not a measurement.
{"material": "I4₁/amd WB(001) on R-3c Al₂O₃(01-12)", "family": "metals on semiconductors and insulators", "design": {"substrate": "Al2O3", "film": "WB", "fit": 1}, "method": "One abrupt interface between two stoichiometric slabs in vacuum, at 0 K, with the film strained to the substrate. Indices are on the axes of each space group's standard setting. Each crystal was relaxed beforehand in r²SCAN+rVV10 in VASP. The learned potential PET-MAD ranked its faces and endings, and with D3 chose the arrangement, and but for magnetic metals and some other magnets set the film's thinning and inner displacements and each slab's far face, which DFT holds as they are. r²SCAN+rVV10 in our DFT code (PAW, 480 eV, dipole correction) relaxed up to 6 Å on each side of the interface, and the same atoms of each slab alone, for up to three pairs of endings. The values are those of the pair with the highest work of separation less the cost of its two cuts, which is the potential's less what the bare slabs gain in DFT. Band edges are those of the unstrained bulk crystals in HSE06, plus any spin–orbit shift from r²SCAN in VASP, lined up by the atoms' potentials in each slab's middle, and followed to the interface along any field there.", "check_against_measurements": {"summary": "The barriers were compared with published measurements on 249 pairs, whatever face was measured and with a pair's two barriers related by its measured gap, and were 0.45 eV off for electrons and 0.53 for holes (root mean square), with the largest misses on wide gaps. Their differences between two substrates under one metal beat predicting none, though for electrons only narrowly without the gaps of over 5 eV, but those between two metals on one substrate didn't: they were 0.44 eV off against 0.38, though 70% of those measured at 0.2 eV or more had the right sign. The works were compared with those of 62 pairs, mostly from liquid drops on ceramics or glass and then raised by 28% (the median by which the solid metals' calculated surface energies exceed their liquids' measured surface tensions), and were 0.76 J/m² too high on average, most of all on nitrides, SiC and diamond, and their differences were worse than predicting none (1.04 against 0.54 J/m²). The dipole is unchecked. Where two metals' barriers were calculated to differ by 0.65 eV or more, the measured difference was typically a third of that, so a ranking of metals is the calculation's, and may not hold in real contacts. The 25 electron barriers that were calculated at 0.6 eV or less, with 1.5 eV or more for holes, were 0.5 eV too low on average. About a fifth of the library was added after this comparison: most of its magnets, ordered alloys and semimetals, every crystal of over 24 atoms, and those with Pr, Nd or a noble gas. Eleven electron barriers with those metals, seven of them Cr's, were then 0.77 eV off, or 0.43 without Cr on BN, which was 2.2 eV too low. Three more were stopped unfinished.", "properties": {"electron barrier": {"bar": "missed, with an error in a change of substrate of 0.63 eV, against a bar of 0.40 and 1.31 for predicting no change", "least_change_taken_as_resolved": "0.65 eV"}, "hole barrier": {"bar": "missed, with an error in a change of substrate of 0.80 eV, against a bar of 0.40 and 1.71 for predicting no change", "least_change_taken_as_resolved": "0.8 eV"}}, "failed": {"a barrier's change between two metals on one substrate": "an error of 0.44 eV, against a bar of 0.40 and 0.38 for predicting no change", "work of separation": "an error in a change of 1.04 J/m², against a bar of 0.45 and 0.54 for predicting no change"}}, "known_limit": "Against measurements of liquid metals on crystals with a gap, this method's works of separation did worse than predicting no change. They are those of ideal, clean faces, and can be many times the measured ones, above all on diamond, SiC and nitrides. Our DFT code often warns that a k-mesh, which is shifted off Γ, lacks the crystal's symmetry. For 107 bulk crystals with that warning, the HSE06 gaps were within 0.1 eV of VASP's. Its effect on the slabs is untested.", "warnings": ["Nothing tests how far the two crystals would react in time, or whether this interface could be grown. Other faces, endings or oxygen contents can give very different values."], "substrate": {"formula": "Al2O3", "space_group": "R-3c", "lattice_lengths_A": [4.749, 4.749, 12.952], "face": "(01-12)", "cells_in_the_ending": 1, "outer_planes_before_relaxing": "O₂, Al₂ at 0.4 Å, O₂ at 1.1 Å, Al₂ at 1.8 Å", "on_the_relaxed_bare_face": "each element's outermost atom lies at a depth of 0.0 Å for O and 0.4 Å for Al", "hse06_gap_eV": 8.2, "r2scan_rvv10_gap_without_spin_orbit_coupling_eV": 7.18, "spin_orbit_coupling_included": false, "bare_ionisation_energy_eV": 8.26, "bare_electron_affinity_eV": 0.06}, "film": {"formula": "WB", "space_group": "I4_1/amd", "lattice_lengths_A": [3.123, 3.123, 16.836], "face": "(001)", "cells_in_the_ending": 1, "outer_planes_before_relaxing": "B, W at 0.7 Å, W at 2.5 Å", "on_the_relaxed_bare_face": "each element's outermost atom lies at a depth of 0.0 Å for B and 0.4 Å for W", "note": "The lattice lengths are the unstrained crystal's, and the bare levels the strained film's.", "bare_work_function_eV": 4.62}, "fit": "5 cells of WB(001) on 2 of Al₂O₃(01-12), with [120] along [20-2-1], in 48.6 Å² and 160 atoms; the film is strained by +3.6% and −3.8% in the plane and +0.3% along its normal", "values": {"electron_barrier_eV": 3.67, "hole_barrier_eV": 4.53, "work_of_separation_J_per_m2": 1.69, "shortest_distance_across_A": 1.5, "interface_dipole_eV": 0.89}, "standard_errors": {}, "definitions": {"electron_barrier_eV": "The substrate's conduction edge less the Fermi level.", "hole_barrier_eV": "The Fermi level less the substrate's valence edge.", "work_of_separation_J_per_m2": "The energy to part the interface into two relaxed slabs, with the film still strained.", "shortest_distance_across_A": "The shortest distance between an atom of the substrate and one of the film.", "interface_dipole_eV": "How far joining raises the film's levels against the substrate's, from where a common vacuum level puts them."}, "search": ["the learned potential PET-MAD, with D3's dispersion, relaxed 32 placings, and has a work of separation of 1.57 J/m² for this one", "Al₂O₃ ends, before relaxing and in one cell of its face, in O₂, Al₂ at 0.4 Å, O₂ at 1.1 Å, Al₂ at 1.8 Å", "WB ends, before relaxing and in one cell of its face, in B, W at 0.7 Å, W at 2.5 Å"], "other_endings": [], "bonding": "shortest distance across 1.50 Å (B–O, the film's atom first); contacts within 1.17 times their covalent radii and 0.7 Å of both atoms' shortest: B–O 4.1 per nm² at 1.50 Å, W–O 4.1 per nm² at 2.21–2.24 Å, B–Al 2.1 per nm² at 2.23 Å, W–Al 6.2 per nm² at 2.68–3.15 Å", "structure": {"cell_A": [[4.749, 5.115, 0.0], [-4.749, 5.115, 0.0], [0.0, 0.0, 43.2]], "symbols": "O O Al Al O O Al Al O O O O Al Al O O Al Al O O O O Al Al O O Al Al O O O O Al Al O O Al Al O O O O Al Al O O Al Al O O O O Al Al O O Al Al O O O O Al Al O O Al Al O O O O Al Al O O Al Al O O O O Al Al O O Al Al O O O O Al Al O O Al Al O O B W W B B W W B B W W B B W W B B W W B B W W B B W W B B W W B B W W B B W W B B W W B B W W B B W W B B W W B B W W B", "substrate_atoms": 100, "positions_from_the_learned_potential_A": [[-1.61, 6.13, 7.09], [-0.77, 8.69, 7.09], [-0.13, 5.24, 7.5], [-2.24, 7.79, 7.5], [1.44, 4.15, 8.0], [0.93, 1.6, 8.0], [-2.39, 5.59, 8.78], [0.02, 3.03, 8.78], [4.01, 4.85, 9.23], [-1.64, 7.41, 9.23], [0.74, 3.12, 10.5], [-3.11, 5.68, 10.5], [-2.37, 7.46, 10.89], [-0.0, 10.02, 10.89], [-0.92, 6.35, 11.6], [3.29, 3.79, 11.6], [0.0, 2.68, 12.3], [-2.37, 5.23, 12.3], [1.65, 1.91, 12.66], [0.73, 4.47, 12.66], [-1.65, 5.32, 14.0], [-0.73, 7.88, 14.0], [-0.0, 9.67, 14.36], [-2.37, 7.11, 14.36], [1.45, 3.44, 15.07], [-3.83, 6.0, 15.07], [2.37, 4.88, 15.78], [0.0, 2.32, 15.78], [-0.73, 9.23, 16.13], [-1.65, 6.67, 16.13], [0.73, 2.41, 17.48], [1.65, 4.97, 17.48], [-2.37, 6.76, 17.83], [-0.0, 9.32, 17.83], [-0.92, 5.64, 18.54], [-1.45, 8.2, 18.54], [-0.0, 1.97, 19.25], [2.38, 4.53, 19.25], [-3.1, 6.32, 19.61], [0.73, 3.76, 19.61], [3.09, 4.61, 20.94], [-0.71, 7.17, 20.95], [-0.03, 8.97, 21.31], [-2.35, 6.4, 21.3], [1.45, 2.72, 22.04], [-3.81, 5.28, 22.03], [2.34, 4.14, 22.81], [0.06, 1.63, 22.77], [-0.75, 8.5, 23.05], [-1.57, 5.87, 23.06], [3.14, 6.13, 7.09], [-0.77, 3.57, 7.09], [4.61, 5.24, 7.5], [-2.24, 2.68, 7.5], [-3.3, 4.15, 8.0], [0.93, 6.71, 8.0], [2.36, 5.59, 8.78], [0.02, 8.15, 8.78], [-0.73, 4.85, 9.23], [-1.64, 2.29, 9.23], [0.74, 8.23, 10.5], [1.64, 5.68, 10.5], [2.38, 7.46, 10.89], [-0.0, 4.91, 10.89], [-0.92, 1.23, 11.6], [-1.45, 3.79, 11.6], [0.0, 7.79, 12.3], [2.37, 5.23, 12.3], [1.65, 7.02, 12.66], [-4.02, 4.47, 12.66], [3.1, 5.32, 14.0], [-0.73, 2.76, 14.0], [-0.0, 4.55, 14.36], [2.37, 7.11, 14.36], [1.45, 8.55, 15.07], [0.92, 6.0, 15.07], [-2.37, 4.88, 15.78], [0.0, 7.44, 15.78], [-0.73, 4.11, 16.13], [3.1, 6.67, 16.13], [0.73, 7.53, 17.48], [-3.1, 4.97, 17.48], [2.37, 6.76, 17.83], [-0.0, 4.2, 17.83], [3.83, 5.64, 18.54], [-1.46, 3.08, 18.54], [0.0, 7.09, 19.25], [-2.38, 4.53, 19.25], [1.64, 6.32, 19.61], [0.73, 8.87, 19.62], [-1.65, 4.61, 20.94], [-0.72, 2.06, 20.96], [-0.01, 3.86, 21.28], [2.39, 6.39, 21.3], [1.46, 7.82, 22.08], [0.93, 5.27, 22.06], [-2.42, 4.22, 22.77], [0.01, 6.76, 22.76], [-0.78, 3.38, 23.05], [3.17, 5.9, 23.02], [3.17, 5.68, 36.11], [2.22, 7.73, 35.62], [3.17, 5.68, 33.8], [1.27, 4.66, 33.15], [1.75, 6.2, 32.07], [0.8, 8.24, 31.38], [1.75, 6.18, 29.59], [2.7, 4.15, 28.91], [1.27, 4.66, 27.85], [0.3, 6.7, 27.19], [1.27, 4.65, 25.4], [0.41, 6.69, 24.96], [-3.48, 4.66, 36.11], [0.32, 1.59, 35.62], [-3.47, 4.66, 33.8], [-0.63, 8.75, 33.15], [4.6, 5.17, 32.07], [-1.1, 2.1, 31.38], [4.59, 5.17, 29.6], [0.8, 8.23, 28.9], [-0.61, 8.75, 27.87], [3.17, 5.64, 27.15], [-0.64, 8.7, 25.22], [3.17, 5.79, 24.5], [2.22, 2.61, 36.11], [1.27, 4.66, 35.62], [2.22, 2.62, 33.8], [0.32, 1.59, 33.15], [0.8, 3.13, 32.07], [-0.15, 5.17, 31.38], [0.79, 3.14, 29.59], [-3.0, 6.2, 28.9], [0.32, 1.59, 27.85], [-0.64, 3.67, 27.15], [0.33, 1.55, 25.47], [-0.54, 3.56, 24.51], [0.32, 6.7, 36.11], [-0.63, 8.75, 35.62], [0.32, 6.71, 33.8], [-1.58, 5.68, 33.15], [-1.1, 7.22, 32.07], [2.7, 4.15, 31.38], [-1.1, 7.22, 29.62], [-0.16, 5.17, 28.9], [-1.59, 5.69, 27.86], [2.25, 2.64, 27.19], [-1.59, 5.74, 25.22], [2.13, 2.62, 24.92], [-0.63, 3.64, 36.11], [-1.58, 5.68, 35.62], [-0.63, 3.64, 33.8], [2.22, 7.73, 33.15], [-2.05, 4.15, 32.07], [-3.0, 6.19, 31.38], [-2.05, 4.15, 29.6], [-1.1, 2.1, 28.88], [2.23, 7.71, 27.85], [-3.47, 4.64, 27.17], [2.22, 7.76, 25.46], [-3.48, 4.63, 24.89]], "relaxed_positions_A": [[-1.61, 6.13, 7.09], [-0.77, 8.69, 7.09], [-0.13, 5.24, 7.5], [-2.24, 7.79, 7.5], [1.44, 4.15, 8.0], [0.93, 1.6, 8.0], [-2.39, 5.59, 8.78], [0.02, 3.03, 8.78], [4.01, 4.85, 9.23], [-1.64, 7.41, 9.23], [0.74, 3.12, 10.5], [-3.11, 5.68, 10.5], [-2.37, 7.46, 10.89], [-0.0, 10.02, 10.89], [-0.92, 6.35, 11.6], [3.29, 3.79, 11.6], [0.0, 2.68, 12.3], [-2.37, 5.23, 12.3], [1.65, 1.91, 12.66], [0.73, 4.47, 12.66], [-1.65, 5.32, 14.0], [-0.73, 7.88, 14.0], [0.0, 9.67, 14.36], [-2.37, 7.11, 14.36], [1.45, 3.44, 15.07], [-3.83, 6.0, 15.07], [2.37, 4.88, 15.78], [0.0, 2.32, 15.78], [-0.73, 9.23, 16.13], [-1.65, 6.67, 16.13], [0.73, 2.41, 17.48], [1.65, 4.97, 17.48], [-2.37, 6.76, 17.83], [0.0, 9.32, 17.83], [-0.92, 5.64, 18.54], [-1.45, 8.2, 18.54], [-0.0, 1.97, 19.26], [2.38, 4.53, 19.25], [-3.1, 6.32, 19.61], [0.73, 3.76, 19.61], [3.09, 4.61, 20.94], [-0.71, 7.17, 20.95], [-0.02, 8.95, 21.32], [-2.35, 6.4, 21.3], [1.45, 2.71, 22.03], [-3.81, 5.28, 22.01], [2.38, 4.13, 22.74], [0.07, 1.61, 22.8], [-0.74, 8.51, 23.04], [-1.58, 5.88, 23.05], [3.14, 6.13, 7.09], [-0.77, 3.57, 7.09], [4.61, 5.24, 7.5], [-2.24, 2.68, 7.5], [-3.3, 4.15, 8.0], [0.93, 6.71, 8.0], [2.36, 5.59, 8.78], [0.02, 8.15, 8.78], [-0.73, 4.85, 9.23], [-1.64, 2.29, 9.23], [0.74, 8.23, 10.5], [1.64, 5.68, 10.5], [2.38, 7.46, 10.89], [-0.0, 4.91, 10.89], [-0.92, 1.23, 11.6], [-1.45, 3.79, 11.6], [0.0, 7.79, 12.3], [2.37, 5.23, 12.3], [1.65, 7.02, 12.66], [-4.02, 4.47, 12.66], [3.1, 5.32, 14.0], [-0.73, 2.76, 14.0], [0.0, 4.55, 14.36], [2.37, 7.11, 14.36], [1.45, 8.55, 15.07], [0.92, 6.0, 15.07], [-2.37, 4.88, 15.78], [0.0, 7.44, 15.78], [-0.73, 4.11, 16.13], [3.1, 6.67, 16.13], [0.73, 7.53, 17.48], [-3.1, 4.97, 17.48], [2.37, 6.76, 17.83], [0.0, 4.2, 17.83], [3.83, 5.64, 18.54], [-1.46, 3.08, 18.54], [0.0, 7.09, 19.25], [-2.38, 4.52, 19.25], [1.65, 6.32, 19.62], [0.73, 8.87, 19.62], [-1.65, 4.6, 20.93], [-0.73, 2.06, 20.97], [-0.01, 3.85, 21.3], [2.38, 6.4, 21.31], [1.47, 7.83, 22.09], [0.93, 5.27, 22.07], [-2.42, 4.24, 22.74], [-0.0, 6.76, 22.79], [-0.78, 3.4, 23.06], [3.15, 5.88, 23.05], [3.19, 5.71, 36.13], [2.24, 7.76, 35.64], [3.19, 5.71, 33.81], [1.29, 4.69, 33.17], [1.76, 6.22, 32.08], [0.81, 8.27, 31.39], [1.78, 6.21, 29.61], [2.71, 4.18, 28.92], [1.29, 4.69, 27.84], [0.31, 6.74, 27.2], [1.28, 4.68, 25.4], [0.4, 6.71, 24.99], [-3.46, 4.69, 36.13], [0.34, 1.62, 35.64], [-3.46, 4.69, 33.81], [-0.61, 8.78, 33.17], [4.61, 5.2, 32.08], [-1.08, 2.13, 31.39], [4.6, 5.19, 29.61], [0.82, 8.26, 28.93], [-0.59, 8.78, 27.87], [3.19, 5.68, 27.17], [-0.63, 8.74, 25.27], [3.19, 5.81, 24.54], [2.24, 2.64, 36.13], [1.29, 4.69, 35.64], [2.24, 2.64, 33.81], [0.34, 1.62, 33.17], [0.81, 3.15, 32.08], [-0.14, 5.2, 31.39], [0.81, 3.17, 29.61], [-2.99, 6.22, 28.93], [0.34, 1.63, 27.87], [-0.62, 3.69, 27.18], [0.33, 1.59, 25.47], [-0.54, 3.57, 24.53], [0.34, 6.73, 36.13], [-0.61, 8.78, 35.64], [0.34, 6.73, 33.81], [-1.56, 5.71, 33.17], [-1.09, 7.25, 32.08], [2.71, 4.18, 31.39], [-1.08, 7.25, 29.64], [-0.14, 5.21, 28.92], [-1.57, 5.72, 27.88], [2.27, 2.64, 27.22], [-1.57, 5.74, 25.25], [2.13, 2.66, 24.94], [-0.61, 3.66, 36.13], [-1.56, 5.71, 35.64], [-0.61, 3.67, 33.81], [2.24, 7.76, 33.17], [-2.03, 4.18, 32.08], [-2.98, 6.22, 31.39], [-2.02, 4.16, 29.62], [-1.08, 2.12, 28.91], [2.24, 7.75, 27.87], [-3.45, 4.68, 27.2], [2.23, 7.79, 25.47], [-3.46, 4.66, 24.93]], "largest_force_eV_per_A": 0.019}, "run_times": ["structure search with the learned potential PET-MAD and D3 (160 atoms): 407 s on 16 vCPUs (AMD EPYC).", "r²SCAN+rVV10 potentials and edges of a bulk crystal in our DFT code (10 atoms): 8 s on 16 vCPUs (AMD EPYC).", "HSE06 band edges of a bulk crystal in our DFT code (10 atoms): 20 s on 16 vCPUs (Intel Xeon).", "r²SCAN+rVV10 relaxation of a slab in our DFT code, 3 runs (60 to 160 atoms): 35 to 427 s each on 16 vCPUs (AMD EPYC, Intel Xeon).", "r²SCAN+rVV10 single point of a slab in our DFT code, 3 runs (60 to 160 atoms): 57 to 466 s each on 16 vCPUs (AMD EPYC, Intel Xeon)."]}